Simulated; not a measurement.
{"series": "Covers on the 1.18 nm (001) film of NbAs (TaAs type) whose faces are the two unlike sides of one cut, with the upper ending in Nb", "what_changes": "the element on its upper face, at 8.3 atoms per nm²", "about": "These values are gathered from the members' own records, and the series may have further members that aren't given here. A pair of members is compared in the methods that have both. The methods disagree on it if two put it in opposite orders, each by more than any stated margin, and it's otherwise too close to tell if one is within that margin. Signs are counted likewise. A percentage is null where the mean size is within the margin. Agreement between methods doesn't show that they're right.", "quantities": [{"quantity": "the change in the ballistic conductance along [010], in % of the bare film's", "methods_and_checks": ["Plane-wave DFT in VASP, for perfect, free-standing cuts through the crystal, relaxed in r²SCAN, and scaled to each other method's lattice. The cover has one atom in each repeat of the bare film, or 8.3 per nm². It's perfectly ordered, so it changes the bands but scatters nothing. Its atoms lie 3.5 Å apart, in rows that are 3.5 Å apart and run at 0° to [010] and 90° to [100]. PBEsol+SOC has spin–orbit coupling. Sizes are nominal. The ballistic conductance counts the open channels at 300 K, and isn't a resistivity. It hasn't been checked against measurements."], "members": [{"member": "Cl", "note": "Of the bare film. It has moments in r²SCAN, unlike the bulk in these runs. r²SCAN tends to overestimate a metal's moments, so they may be too large or spurious.", "r²SCAN": -12.0, "PBEsol": -29.0, "RPBE": -16.0}, {"member": "F", "note": "Of the bare film. It has moments in r²SCAN, unlike the bulk in these runs. r²SCAN tends to overestimate a metal's moments, so they may be too large or spurious.", "r²SCAN": -13.0, "PBEsol": -32.0, "RPBE": -17.0}, {"member": "H", "note": "It has moments in r²SCAN, unlike the bulk in these runs. r²SCAN tends to overestimate a metal's moments, so they may be too large or spurious. The methods differ by over half on the largest moment, which is part of their spread.", "r²SCAN": -10.0, "PBEsol": -11.0, "RPBE": 6.0}, {"member": "N", "note": "Of the bare film. It has moments in r²SCAN, unlike the bulk in these runs. r²SCAN tends to overestimate a metal's moments, so they may be too large or spurious.", "r²SCAN": 24.0, "PBEsol": -5.0, "RPBE": 16.0}, {"member": "O", "note": "Of the bare film. It has moments in r²SCAN, unlike the bulk in these runs. r²SCAN tends to overestimate a metal's moments, so they may be too large or spurious.", "r²SCAN": 22.0, "PBEsol": -4.0, "RPBE": 16.0}], "agreement": {"margin": 3.0, "all methods": {"on_each_member's_sign": {"agree": 2, "disagree": 3}, "on_each_pair's_order": {"agree": 6, "disagree": 0, "too_close_to_tell": 4}}, "PBEsol against r²SCAN": {"on_each_member's_sign": {"agree": 3, "disagree": 2}, "on_each_pair's_order": {"agree": 6, "disagree": 0, "too_close_to_tell": 4}, "mean_difference": -18.4, "mean_absolute_difference_as_percent_of_the_mean_size": 113.6, "mean_absolute_difference_in_changes_between_members_as_percent_of_their_mean_size": 60.2}, "RPBE against r²SCAN": {"on_each_member's_sign": {"agree": 4, "disagree": 1}, "on_each_pair's_order": {"agree": 6, "disagree": 0, "too_close_to_tell": 4}, "mean_difference": -1.2, "mean_absolute_difference_as_percent_of_the_mean_size": 46.9, "mean_absolute_difference_in_changes_between_members_as_percent_of_their_mean_size": 46.3}}}, {"quantity": "the change in the ballistic conductance along [100], in % of the bare film's", "methods_and_checks": ["Plane-wave DFT in VASP, for perfect, free-standing cuts through the crystal, relaxed in r²SCAN, and scaled to each other method's lattice. The cover has one atom in each repeat of the bare film, or 8.3 per nm². It's perfectly ordered, so it changes the bands but scatters nothing. Its atoms lie 3.5 Å apart, in rows that are 3.5 Å apart and run at 0° to [010] and 90° to [100]. PBEsol+SOC has spin–orbit coupling. Sizes are nominal. The ballistic conductance counts the open channels at 300 K, and isn't a resistivity. It hasn't been checked against measurements."], "members": [{"member": "Cl", "note": "Of the bare film. It has moments in r²SCAN, unlike the bulk in these runs. r²SCAN tends to overestimate a metal's moments, so they may be too large or spurious.", "r²SCAN": 63.0, "PBEsol": 28.0, "RPBE": 56.0}, {"member": "F", "note": "Of the bare film. It has moments in r²SCAN, unlike the bulk in these runs. r²SCAN tends to overestimate a metal's moments, so they may be too large or spurious.", "r²SCAN": 70.0, "PBEsol": 32.0, "RPBE": 60.0}, {"member": "H", "note": "It has moments in r²SCAN, unlike the bulk in these runs. r²SCAN tends to overestimate a metal's moments, so they may be too large or spurious. The methods differ by over half on the largest moment, which is part of their spread.", "r²SCAN": 17.0, "PBEsol": 23.0, "RPBE": 52.0}, {"member": "N", "note": "Of the bare film. It has moments in r²SCAN, unlike the bulk in these runs. r²SCAN tends to overestimate a metal's moments, so they may be too large or spurious.", "r²SCAN": 43.0, "PBEsol": 13.0, "RPBE": 36.0}, {"member": "O", "note": "Of the bare film. It has moments in r²SCAN, unlike the bulk in these runs. r²SCAN tends to overestimate a metal's moments, so they may be too large or spurious.", "r²SCAN": 4.0, "PBEsol": -19.0, "RPBE": -2.0}], "agreement": {"margin": 3.0, "all methods": {"on_each_member's_sign": {"agree": 4, "disagree": 1}, "on_each_pair's_order": {"agree": 9, "disagree": 1}}, "PBEsol against r²SCAN": {"on_each_member's_sign": {"agree": 4, "disagree": 1}, "on_each_pair's_order": {"agree": 9, "disagree": 1}, "mean_difference": -24.0, "mean_absolute_difference_as_percent_of_the_mean_size": 67.0, "mean_absolute_difference_in_changes_between_members_as_percent_of_their_mean_size": 56.2}, "RPBE against r²SCAN": {"on_each_member's_sign": {"agree": 4, "disagree": 0, "too_close_to_tell": 1}, "on_each_pair's_order": {"agree": 9, "disagree": 1}, "mean_difference": 1.0, "mean_absolute_difference_as_percent_of_the_mean_size": 33.0, "mean_absolute_difference_in_changes_between_members_as_percent_of_their_mean_size": 51.1}}}]}